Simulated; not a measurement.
{"subject": "Segregation of Ti to the Σ7 (0001) twist boundary of Ru (hcp)", "series": ["Guests at the Σ7 (0001) twist boundary of Ru (hcp), in which the guest changes", "Ti at the grain boundaries of Ru (hcp), in which the boundary changes", "Ti at the Σ7 (0001) twist boundary of hcp metals, in which the host changes"], "method": "Plane-wave PAW r²SCAN, at a cutoff of 450 eV, with no spin–orbit coupling, zero-point energy or entropy. The periodic cell has 252 sites and one guest for every 1.33 nm² of the boundary, 12.4 Å from its images. Its size is fixed, and its second boundary, whose atoms are held, is 12.9 Å away. The learned potential PET-MAD proposed forms at the boundary from 21 starts. r²SCAN relaxed 6 of those forms, mostly the likeliest to be lowest. The perfect crystal, in a cell of 96 sites, was searched likewise. The starts had the guest both on sites and in holes, and an atom that it replaces goes to the perfect crystal. A guest beside a vacancy wasn't tried, and a large one may lie lower there. Relaxations ran to 0.015 eV/Å, looser than the program's default, on 4 k-points with a Gaussian smearing of 0.25 eV. Each energy is a single point on 20 k-points, at a smearing of 0.15 eV, with a search for lower electronic states, extrapolated to no smearing. In those the program solves a few k-points and interpolates to the rest, which isn't its default, and the search's trials take a coarser mesh. The other cells' meshes are about as dense. The other methods are such single points on r²SCAN's lowest structures, scaled to their own volume of Ru: PBEsol (360 eV, lengths × 0.9954) and RPBE (360 eV, lengths × 1.0116). Neighbours are an element's atoms up to 1.25 times as far as its nearest. A segregation energy is a form's energy less that of the guest's lowest form in the perfect crystal, so a negative one means that the boundary binds it. Whether the guest would dissolve or precipitate isn't tested.", "known_errors": "In our tests on 14 cases in metals, twice the area moved the lowest segregation energy by 0.04 eV on average (6% of the mean size, and at most 0.20 eV), and the change in the work of separation by 0.05 eV on average (5% of the mean size, and at most 0.39 eV). Harder searches on other potentials found a form over 0.05 eV lower, in the bulk or at the boundary, in none of 40 random cases, and on the faces in 1 of 40.", "lab_check": "This sort missed its lab check, of segregation energies in metals. Differences between guests' enthalpies in one metal were off by 0.43 eV, or 139% of their measured size. The median of three of our higher-energy boundaries stood for a polycrystal. Ours is the lowest site's energy at 0 K, while a measurement is made hot, and averages over many sites.", "clean_boundary": {"method": "r²SCAN", "crystal": "hcp", "sigma": 7, "disorientation_deg": 21.79, "energy_J_m2": 1.159, "excess_volume_A": 0.14, "work_of_separation_J_m2": 4.52, "roomiest_hole_radius_A": 1.98, "roomiest_hole_radius_in_the_bulk_A": 1.89, "repeat_in_coincidence_cells": 1, "found_by": "A search of 5,149 trials on interatomic potentials, ranked by the learned PET-MAD, varied the grains' slide, the boundary's number of atoms and its repeat, at the crystal's composition. r²SCAN relaxed the lowest candidates, and this is the lowest of those that ended soundly, or the simplest that ties with it. Another form lies within 3% of its energy."}, "in_the_perfect_crystal": [{"form": "in place of Ru", "r²SCAN": {"site_without_the_guest": {"neighbours": "12 Ru at a mean 2.67 Å", "Voronoi_volume_A3": 13.5}, "guest_to_neighbours_A": {"Ru": [2.66, 2.66, 2.66, 2.66, 2.66, 2.66, 2.72, 2.73, 2.73, 2.73, 2.73, 2.73]}, "guest_Voronoi_volume_A3": 13.8, "largest_move_of_the_host_A": 0.02, "guest_Bader_charge_e": 1.45}}], "at_the_boundary": [{"form": "in place of Ru, 1.2 Å from the plane", "such_places_per_nm2": 13.54, "r²SCAN": {"site_without_the_guest": {"neighbours": "12 Ru at a mean 2.71 Å", "Voronoi_volume_A3": 14.0}, "guest_to_neighbours_A": {"Ru": [2.56, 2.66, 2.68, 2.69, 2.7, 2.7, 2.71, 2.72, 2.74, 2.77, 2.81, 3.08]}, "guest_Voronoi_volume_A3": 14.3, "largest_move_of_the_host_A": 0.06, "guest_Bader_charge_e": 1.45, "segregation_energy_eV": -0.38}}, {"form": "in place of Ru, 1.2 Å from the plane (the roomiest site)", "such_places_per_nm2": 13.54, "r²SCAN": {"site_without_the_guest": {"neighbours": "10 Ru at a mean 2.65 Å", "Voronoi_volume_A3": 14.1}, "guest_to_neighbours_A": {"Ru": [2.44, 2.6, 2.61, 2.65, 2.67, 2.76, 2.77, 2.8, 2.81, 2.81, 2.97]}, "guest_Voronoi_volume_A3": 14.4, "largest_move_of_the_host_A": 0.07, "guest_Bader_charge_e": 1.43, "segregation_energy_eV": -0.36}}, {"form": "in place of Ru, 1.1 Å from the plane", "such_places_per_nm2": 4.51, "r²SCAN": {"site_without_the_guest": {"neighbours": "12 Ru at a mean 2.69 Å", "Voronoi_volume_A3": 13.8}, "guest_to_neighbours_A": {"Ru": [2.67, 2.67, 2.67, 2.69, 2.69, 2.7, 2.73, 2.73, 2.73, 2.74, 2.74, 2.74]}, "guest_Voronoi_volume_A3": 14.0, "largest_move_of_the_host_A": 0.03, "guest_Bader_charge_e": 1.44, "segregation_energy_eV": -0.33}}, {"form": "in place of Ru, 3.3 Å from the plane (the tightest site)", "such_places_per_nm2": 4.51, "r²SCAN": {"site_without_the_guest": {"neighbours": "12 Ru at a mean 2.66 Å", "Voronoi_volume_A3": 13.3}, "guest_to_neighbours_A": {"Ru": [2.64, 2.64, 2.64, 2.65, 2.65, 2.65, 2.7, 2.7, 2.71, 2.71, 2.71, 2.71]}, "guest_Voronoi_volume_A3": 13.6, "largest_move_of_the_host_A": 0.03, "guest_Bader_charge_e": 1.45, "segregation_energy_eV": -0.08}}, {"form": "in place of Ru, 3.3 Å from the plane", "such_places_per_nm2": 13.54, "r²SCAN": {"site_without_the_guest": {"neighbours": "12 Ru at a mean 2.66 Å", "Voronoi_volume_A3": 13.4}, "guest_to_neighbours_A": {"Ru": [2.57, 2.64, 2.67, 2.68, 2.69, 2.7, 2.7, 2.7, 2.7, 2.71, 2.72, 2.76]}, "guest_Voronoi_volume_A3": 13.7, "largest_move_of_the_host_A": 0.06, "guest_Bader_charge_e": 1.45, "segregation_energy_eV": -0.03}}, {"form": "in place of Ru, 3.2 Å from the plane", "such_places_per_nm2": 13.54, "r²SCAN": {"site_without_the_guest": {"neighbours": "12 Ru at a mean 2.67 Å", "Voronoi_volume_A3": 13.4}, "guest_to_neighbours_A": {"Ru": [2.56, 2.62, 2.67, 2.67, 2.69, 2.69, 2.7, 2.71, 2.71, 2.71, 2.73, 2.75]}, "guest_Voronoi_volume_A3": 13.7, "largest_move_of_the_host_A": 0.09, "guest_Bader_charge_e": 1.45, "segregation_energy_eV": 0.04}}], "lowest_form": {"segregation_energy_eV": {"r²SCAN": -0.38, "PBEsol": -0.38, "RPBE": -0.34}, "agreement": "The methods agree on the sign. In r²SCAN, PBEsol and RPBE the boundary binds the guest. They span 0.04 eV, or 11% of the largest."}, "cohesion": {"method": "The cell is parted at the weakest cut that was found for the clean boundary (others may be as weak) by 13 Å of vacuum, with a dipole correction, and relaxed. The change in the work of separation is the guest's energy on the faces less that in its lowest form at the boundary (Rice and Wang's measure), so a positive one strengthens it and a negative one embrittles it. This is ideal brittle parting, with no plasticity, and it matters only as far as the guest gathers there. r²SCAN relaxed 2 of the potential's forms on the faces.", "lab_check": "This sort passed its lab check, of the sign of a guest's effect on cohesion in metals. Most of those measurements are loose, and the size of the change is unchecked.", "with_the_guest_in_its_lowest_form_on_or_just_under_either_face": {"form": "in place of Ru, in the outermost plane of a face", "r²SCAN": {"site_without_the_guest": {"neighbours": "9 Ru at a mean 2.66 Å"}, "guest_to_neighbours_A": {"Ru": [2.63, 2.63, 2.63, 2.75, 2.76, 2.76, 2.76, 2.76, 2.76]}, "largest_move_of_the_host_A": 0.07, "guest_Bader_charge_e": 1.38, "change_in_work_function_eV": -0.05, "segregation_energy_eV": -0.51}, "change_in_work_of_separation_eV_per_guest": {"r²SCAN": -0.13, "PBEsol": -0.18, "RPBE": -0.09}, "at_this_coverage": {"r²SCAN": {"J_m2": -0.02, "percent_of_the_clean_work": -0.3}}, "agreement": "The methods agree on the sign. In r²SCAN, PBEsol and RPBE it lowers the work of separation of the boundary. They span 0.09 eV, or 50% of the largest."}, "with_the_guest_left_where_that_cut_finds_it": "the same form"}, "structure": {"about": "The lowest form at the boundary, relaxed in r²SCAN, in Å, from the guest outwards. The boundary is normal to z.", "cell": [[12.392, 0.0, 0.0], [-6.196, 10.732, 0.0], [0.0, 0.0, 25.844]], "atoms": "Ti 0.00 0.00 0.00; Ru -1.26 -0.09 2.23; Ru 1.73 2.03 -0.08; Ru 1.43 0.47 -2.22; Ru -1.79 -2.01 -0.10; Ru -1.23 0.99 -2.19; Ru 1.49 0.46 2.21; Ru 2.65 -0.54 -0.06; Ru -0.32 -1.57 -2.20; Ru -1.02 2.54 -0.11; Ru -2.73 0.49 -0.02; Ru 0.91 -2.66 -0.10; Ru 0.53 -2.03 2.25; Ru -0.24 2.46 2.23; Ru 0.54 3.01 -2.17; Ru 2.32 -2.07 -2.17; Ru -2.99 -1.05 -2.17; Ru -2.14 -2.66 2.27; Ru -2.96 1.99 2.22; Ru 3.23 -1.59 2.24; Ru -0.04 -0.03 -4.29; Ru 2.33 3.02 2.24; Ru -0.03 0.95 4.33; Ru -3.87 -0.55 2.23; Ru 0.89 4.52 -0.11; Ru 3.20 2.52 -2.19; Ru 4.08 -0.02 -2.19; Ru 4.41 1.57 -0.12; Ru 3.51 -3.10 -0.02; Ru -3.87 1.50 -2.19; Ru -2.12 3.57 -2.20; Ru -3.57 3.05 -0.09; Ru -2.11 -3.59 -2.19; Ru 0.54 -4.14 -2.19; Ru -0.93 -1.60 4.34; Ru 4.06 0.91 2.25; Ru -1.00 -4.64 -0.11; Ru -4.49 -1.57 -0.08; Ru 1.75 -1.08 4.34; Ru 1.73 2.01 -4.31; Ru 2.61 -0.55 -4.32; Ru -0.93 2.52 -4.33; Ru -2.70 0.47 -4.31; Ru 0.85 -2.60 -4.33; Ru -1.81 -2.08 -4.33; Ru -2.68 0.46 4.38; Ru -0.25 -4.67 2.26; Ru 2.33 -4.13 2.22; Ru 2.62 1.48 4.34; Ru 5.22 -1.07 -0.12; Ru 3.51 4.05 -0.03; Ru -5.30 0.94 -0.12; Ru 1.71 -5.15 -0.09; Ru -3.57 -4.10 -0.09; Ru -1.79 5.15 -0.12; Ru -2.14 4.49 2.25; Ru -1.78 2.99 4.32; Ru 0.54 5.11 2.26; Ru 0.87 3.53 4.33; Ru 0.87 -3.62 4.33; Ru -3.58 -2.10 4.33; Ru 2.33 5.08 -2.19; Ru 4.98 -2.60 -2.19; Ru 3.20 -4.63 -2.19; Ru -5.65 -0.56 -2.19; Ru 4.41 -0.58 4.33; Ru -1.79 -4.16 4.33; Ru -5.65 1.54 2.26; Ru 0.85 4.55 -4.32; Ru 4.39 1.50 -4.32; Ru 3.50 -3.10 -4.29; Ru -2.96 -5.16 2.23; Ru -3.58 3.03 -4.31; Ru -4.46 -1.57 -4.31; Ru -0.93 -4.64 -4.32; Ru 3.51 -3.13 4.37; Ru 5.93 -1.10 2.26; Ru 4.98 -3.65 2.23; Ru -1.21 -0.05 6.46; Ru -4.75 4.03 2.16; Ru 1.44 0.45 6.44; Ru -4.76 4.05 -2.23; Ru -1.22 0.98 -6.47; Ru 1.44 0.47 -6.48; Ru -0.32 -1.57 -6.46; Ru -4.44 2.51 4.33; Ru 0.56 -2.10 6.47; Ru 3.50 4.05 -4.29; Ru -5.33 -0.04 4.33; Ru 5.27 -1.06 -4.32; Ru 3.52 4.03 4.37; Ru -1.81 5.08 -4.32; Ru -0.32 2.50 6.46; Ru 1.73 -5.15 -4.31; Ru -5.35 0.98 -4.32; Ru -3.58 -4.13 -4.31; Ru 0.55 3.02 -6.45; Ru 6.17 -3.62 -0.09; Ru -6.51 2.01 -2.19; Ru -6.23 3.53 -0.09; Ru 2.32 -2.08 -6.46; Ru -2.99 -1.06 -6.46; Ru -2.10 -2.62 6.47; Ru -2.98 1.99 6.45; Ru 3.21 -1.59 6.46; Ru 2.33 3.01 6.45; Ru -3.87 -0.57 6.45; Ru -3.58 5.06 4.32; Ru 3.21 2.52 -6.47; Ru 4.09 -0.04 -6.46; Ru -2.11 3.55 -6.46; Ru -3.87 1.49 -6.47; Ru 0.55 -4.14 -6.46; Ru -2.11 -3.61 -6.46; Ru 4.10 0.96 6.47; Ru -0.32 -4.66 6.47; Ru 6.17 -2.62 4.33; Ru 2.33 -4.15 6.45; Ru 5.88 -5.14 -2.18; Ru -2.10 4.54 6.46; Ru 0.56 5.06 6.46; Ru 6.16 -3.61 -4.31; Ru -6.24 3.54 -4.31; Ru -7.41 3.51 2.23; Ru 7.63 -3.10 -2.23; Ru 7.64 -3.12 2.17; Ru 2.33 5.07 -6.47; Ru 5.26 -5.17 4.33; Ru 4.98 -2.60 -6.47; Ru -7.12 1.99 4.33; Ru 3.21 -4.64 -6.47; Ru -0.03 -0.03 -8.59; Ru -5.65 -0.56 -6.46; Ru -0.03 0.97 8.61; Ru -5.64 1.48 6.46; Ru -2.98 -5.17 6.45; Ru -0.92 -1.59 8.60; Ru 5.88 -1.08 6.47; Ru -6.22 4.53 4.33; Ru 1.74 -1.07 8.61; Ru 4.99 -3.63 6.45; Ru -4.75 4.03 6.43; Ru -7.42 4.56 -2.19; Ru -2.69 0.47 -8.55; Ru 1.74 2.00 -8.60; Ru 2.61 -0.56 -8.60; Ru -0.94 2.51 -8.60; Ru -4.76 4.05 -6.49; Ru -1.80 -2.07 -8.60; Ru 0.86 -2.62 -8.60; Ru -2.69 0.46 8.63; Ru 2.62 1.48 8.61; Ru -1.80 3.01 8.60; Ru 0.86 3.53 8.60; Ru 0.86 -3.62 8.60; Ru -6.52 2.00 -6.46; Ru -3.57 -2.10 8.61; Ru 4.40 -0.57 8.60; Ru -1.80 -4.15 8.60; Ru 3.50 -3.11 -8.55; Ru 0.86 4.54 -8.60; Ru 4.40 1.51 -8.60; Ru -3.59 3.02 -8.60; Ru -4.45 -1.58 -8.59; Ru -0.94 -4.64 -8.60; Ru 3.51 -3.12 8.63; Ru -4.45 2.50 8.61; Ru 3.50 4.04 -8.55; Ru -5.34 -0.05 8.60; Ru 5.26 -1.07 -8.60; Ru 5.87 -5.15 -6.46; Ru -1.80 5.09 -8.60; Ru 3.51 4.04 8.63; Ru -5.34 0.96 -8.60; Ru 7.95 -4.65 4.33; Ru 1.74 -5.16 -8.59; Ru -3.59 -4.13 -8.59; Ru -7.41 3.52 6.45; Ru 7.64 -3.12 6.44; Ru 7.63 -3.11 -6.49; Ru -3.57 5.06 8.61; Ru -0.26 -1.57 -10.66; Ru 1.44 0.46 10.70; Ru -1.21 -0.04 10.74; Ru -1.22 0.99 -10.70; Ru -7.41 4.56 -6.47; Ru 1.44 0.46 -10.76; Ru 6.17 -2.61 8.61; Ru 0.55 -2.08 10.74; Ru -0.31 2.50 10.74; Ru 0.53 2.95 -10.66; Ru 2.32 -2.11 -10.70; Ru -2.97 -1.07 -10.70; Ru 6.16 -3.61 -8.59; Ru -6.23 3.54 -8.60; Ru -2.11 -2.62 10.74; Ru 3.20 -1.59 10.74; Ru -2.99 1.99 10.74; Ru 5.27 -5.16 8.60; Ru -7.12 1.99 8.60; Ru 2.34 3.01 10.74; Ru 4.05 0.01 -10.66; Ru -3.86 -0.56 10.74; Ru -2.15 -3.57 -10.66; Ru 3.23 2.51 -10.70; Ru -2.15 3.58 -10.66; Ru -3.88 1.47 -10.70; Ru 0.53 -4.20 -10.66; Ru 4.09 0.96 10.74; Ru -6.23 4.54 8.61; Ru -0.31 -4.65 10.74; Ru 2.34 -4.14 10.74; Ru -2.11 4.53 10.74; Ru 0.55 5.08 10.74; Ru 2.32 5.05 -10.70; Ru 4.97 -2.59 -10.70; Ru -5.66 -0.62 -10.66; Ru 3.23 -4.64 -10.70; Ru -5.65 1.50 10.74; Ru -2.99 -5.17 10.74; Ru 5.89 -1.07 10.74; Ru 4.98 -3.62 10.74; Ru -4.75 4.04 10.70; Ru -4.75 4.04 -10.76; Ru 7.94 -4.65 8.61; Ru -6.45 2.01 -10.66; Ru -0.02 0.99 12.84; Ru -0.99 -1.57 12.81; Ru 1.72 -1.07 12.84; Ru -2.69 0.46 12.90; Ru 2.63 1.47 12.84; Ru 5.94 -5.14 -10.66; Ru -1.78 2.95 12.81; Ru 0.90 -3.57 12.81; Ru 0.90 3.58 12.81; Ru -3.57 -2.11 12.84; Ru 7.64 -3.12 10.70; Ru -7.41 3.54 10.74; Ru 7.64 -3.11 -10.76; Ru 4.41 -0.62 12.81; Ru -1.78 -4.20 12.81; Ru 3.51 -3.11 12.90; Ru -7.42 4.57 -10.70; Ru -4.48 2.51 12.84; Ru -5.30 0.01 12.81; Ru 3.51 4.04 12.90; Ru -3.57 5.05 12.84; Ru 6.17 -2.59 12.84; Ru 5.21 -5.14 12.81; Ru -7.18 2.01 12.81; Ru -6.22 4.57 12.84; Ru 7.91 -4.64 12.84"}, "run_times": ["relaxations with the learned potential PET-MAD, which propose the guest's sites, 3 runs (96 to 252 atoms): 112 to 387 s each on 16 vCPUs (AMD EPYC).", "r²SCAN relaxation, 4 runs (96 to 97 atoms): 79 to 528 s each on 8 vCPUs (AMD EPYC).", "r²SCAN single point, with a search for lower electronic states, in the DFT code, 2 runs (96 atoms): 659 to 1,084 s each on 8 vCPUs (AMD EPYC).", "PBEsol stresses of the perfect crystal, for its lattice, in the DFT code (2 atoms): 13 s on 16 vCPUs (AMD EPYC).", "PBEsol single point, with a search for lower electronic states, in the DFT code, 2 runs (96 atoms): 295 to 542 s each on 8 vCPUs (AMD EPYC).", "RPBE stresses of the perfect crystal, for its lattice, in the DFT code (2 atoms): 13 s on 16 vCPUs (AMD EPYC).", "RPBE single point, with a search for lower electronic states, in the DFT code, 2 runs (96 atoms): 255 to 546 s each on 8 vCPUs (AMD EPYC).", "r²SCAN relaxation, 7 runs (252 atoms): 460 to 843 s each on 16 vCPUs (AMD EPYC, Intel Xeon).", "r²SCAN relaxation, 5 runs (252 atoms): 15 to 26 s each on one H200.", "r²SCAN single point, with a search for lower electronic states, in the DFT code (252 atoms): 1,792 s on 32 vCPUs (AMD EPYC).", "r²SCAN single point, with a search for lower electronic states, in the DFT code, 9 runs (252 atoms): 83 to 141 s each on one H200.", "PBEsol single point, with a search for lower electronic states, in the DFT code, 4 runs (252 atoms): 43 to 59 s each on one H200.", "RPBE single point, with a search for lower electronic states, in the DFT code, 4 runs (252 atoms): 44 to 59 s each on one H200."]}